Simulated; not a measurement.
{"material": "P4/nmm CuMnAs(001) on P-4m2 Ga₂AsP(100) [zincblende (110)]", "family": "metals on semiconductors and insulators", "design": {"substrate": "Ga2AsP", "film": "CuMnAs", "fit": 1}, "method": "One abrupt interface between two stoichiometric slabs in vacuum, at 0 K, with the film strained to the substrate. Indices are on the axes of each space group's standard setting. Each crystal was relaxed beforehand in r²SCAN+rVV10 in VASP. The learned potential PET-MAD ranked its faces and endings, and with D3 chose the arrangement, and but for magnetic metals and some other magnets set the film's thinning and inner displacements and each slab's far face, which DFT holds as they are. r²SCAN+rVV10 in our DFT code (PAW, 480 eV, dipole correction) relaxed up to 6 Å on each side of the interface, and the same atoms of each slab alone, for up to three pairs of endings. The values are those of the pair with the highest work of separation less the cost of its two cuts, which is the potential's less what the bare slabs gain in DFT. Band edges are those of the unstrained bulk crystals in HSE06, plus any spin–orbit shift from r²SCAN in VASP, lined up by the atoms' potentials in each slab's middle, and followed to the interface along any field there.", "check_against_measurements": {"summary": "The barriers were compared with published measurements on 249 pairs, whatever face was measured and with a pair's two barriers related by its measured gap, and were 0.45 eV off for electrons and 0.53 for holes (root mean square), with the largest misses on wide gaps. Their differences between two substrates under one metal beat predicting none, though for electrons only narrowly without the gaps of over 5 eV, but those between two metals on one substrate didn't: they were 0.44 eV off against 0.38, though 70% of those measured at 0.2 eV or more had the right sign. The works were compared with those of 62 pairs, mostly from liquid drops on ceramics or glass and then raised by 28% (the median by which the solid metals' calculated surface energies exceed their liquids' measured surface tensions), and were 0.76 J/m² too high on average, most of all on nitrides, SiC and diamond, and their differences were worse than predicting none (1.04 against 0.54 J/m²). The dipole is unchecked. Where two metals' barriers were calculated to differ by 0.65 eV or more, the measured difference was typically a third of that, so a ranking of metals is the calculation's, and may not hold in real contacts. The 25 electron barriers that were calculated at 0.6 eV or less, with 1.5 eV or more for holes, were 0.5 eV too low on average. About a fifth of the library was added after this comparison: most of its magnets, ordered alloys and semimetals, every crystal of over 24 atoms, and those with Pr, Nd or a noble gas. Eleven electron barriers with those metals, seven of them Cr's, were then 0.77 eV off, or 0.43 without Cr on BN, which was 2.2 eV too low. Three more were stopped unfinished.", "properties": {"electron barrier": {"bar": "missed, with an error in a change of substrate of 0.63 eV, against a bar of 0.40 and 1.31 for predicting no change", "least_change_taken_as_resolved": "0.65 eV"}, "hole barrier": {"bar": "missed, with an error in a change of substrate of 0.80 eV, against a bar of 0.40 and 1.71 for predicting no change", "least_change_taken_as_resolved": "0.8 eV"}}, "failed": {"a barrier's change between two metals on one substrate": "an error of 0.44 eV, against a bar of 0.40 and 0.38 for predicting no change", "work of separation": "an error in a change of 1.04 J/m², against a bar of 0.45 and 0.54 for predicting no change"}}, "known_limit": "Against measurements of liquid metals on crystals with a gap, this method's works of separation did worse than predicting no change. They are those of ideal, clean faces, and can be many times the measured ones, above all on diamond, SiC and nitrides.", "warnings": ["r²SCAN often makes a magnetic metal's moments too large, as it may CuMnAs's.", "Under this face, Ga₂AsP's ordered cell has planes with unlike shares of As and P, where a random alloy's are alike. So its bare levels and the values belong to this ordering and ending, and needn't be the alloy's.", "Ga₂AsP is a small ordered cell, which stands for a crystal whose mixed atoms are usually disordered. Its gap and band edges may differ from a random one's by a few tenths of an eV.", "Nothing tests how far the two crystals would react in time, or whether this interface could be grown. Other faces, endings or oxygen contents can give very different values."], "substrate": {"formula": "Ga2AsP", "space_group": "P-4m2", "lattice_lengths_A": [3.912, 3.912, 5.561], "face": "(100)", "cells_in_the_ending": 1, "outer_planes_before_relaxing": "GaP, GaAs at 2.0 Å", "on_the_relaxed_bare_face": "each element's outermost atom lies at a depth of 0.0 Å for P, 0.5 Å for Ga and 2.1 Å for As", "hse06_gap_eV": 1.76, "r2scan_rvv10_gap_without_spin_orbit_coupling_eV": 1.45, "spin_orbit_coupling_included": true, "bare_ionisation_energy_eV": 5.4, "bare_electron_affinity_eV": 3.64}, "film": {"formula": "CuMnAs", "space_group": "P4/nmm", "lattice_lengths_A": [3.777, 3.777, 6.269], "face": "(001)", "cells_in_the_ending": 1, "outer_planes_before_relaxing": "Cu₂, As at 1.7 Å, Mn at 2.1 Å", "on_the_relaxed_bare_face": "each element's outermost atom lies at a depth of 0.0 Å for Cu, 1.5 Å for As and 1.9 Å for Mn", "space_group_note": "The group is that without the spins. The cell was relaxed in a magnetic order of lower symmetry.", "note": "The lattice lengths are the unstrained crystal's, and the bare levels the strained film's.", "bare_work_function_eV": 4.65}, "fit": "3 cells of CuMnAs(001) on 2 of Ga₂AsP(100), with [100] along [010], in 43.5 Å² and 84 atoms; the film is strained by +3.6% and −1.8% in the plane and −1.0% along its normal", "values": {"electron_barrier_eV": 1.15, "hole_barrier_eV": 0.61, "work_of_separation_J_per_m2": 2.09, "shortest_distance_across_A": 2.25, "interface_dipole_eV": -0.14}, "standard_errors": {}, "definitions": {"electron_barrier_eV": "The substrate's conduction edge less the Fermi level.", "hole_barrier_eV": "The Fermi level less the substrate's valence edge.", "work_of_separation_J_per_m2": "The energy to part the interface into two relaxed slabs, with the film still strained.", "shortest_distance_across_A": "The shortest distance between an atom of the substrate and one of the film.", "interface_dipole_eV": "How far joining raises the film's levels against the substrate's, from where a common vacuum level puts them."}, "search": ["the learned potential PET-MAD, with D3's dispersion, relaxed 32 placings of 4 pairs of endings, and has a work of separation of 2.08 J/m² for this one", "Ga₂AsP ends, before relaxing and in one cell of its face, in GaP, GaAs at 2.0 Å", "CuMnAs ends, before relaxing and in one cell of its face, in Cu₂, As at 1.7 Å, Mn at 2.1 Å", "Ga₂AsP's indices are on its ordered cell's axes, and its (100) is the (110) face of its parent zincblende", "the potential has no spin, and was given Ti in place of Mn", "in the search, magnetic CuMnAs kept its bulk's structure throughout"], "other_endings": ["in the same DFT with Ga₂AsP ending in GaAs, GaP at 2.0 Å, which ranks 0.28 J/m² behind: electron barrier 1.09 eV, hole barrier 0.67 eV, dipole −0.06 eV and work of separation 1.81 J/m², with a bare ionisation energy of 5.38 eV for Ga₂AsP and Cu–As nearest across (its joined cell's furthest atom, of As, moved 0.59 Å)", "in the same DFT with CuMnAs ending in As, Mn at 0.5 Å, Mn at 2.5 Å, As at 3.0 Å, which ranks 1.16 J/m² behind: electron barrier 1.34 eV, hole barrier 0.42 eV, dipole +0.32 eV and work of separation 1.00 J/m², with a bare work function of 5.30 eV for CuMnAs and As–Ga nearest across (its joined cell's furthest atom, of Mn, moved 0.40 Å)"], "bonding": "shortest distance across 2.25 Å (Cu–P, the film's atom first); contacts within 1.17 times their covalent radii and 0.7 Å of both atoms' shortest: Cu–P 9.2 per nm² at 2.25–2.45 Å, Cu–Ga 9.2 per nm² at 2.42–2.48 Å", "magnetism": ["bulk CuMnAs is antiferromagnetic, with 4.0 µB on Mn, which came lowest from 8 collinear starts in VASP's r²SCAN before it was relaxed, by 18 meV for each magnetic atom; longer and non-collinear orders weren't tried, and the real crystal's may differ", "in our DFT code's spheres, which differ from VASP's, its magnetic atoms nearest the interface have 3.9 to 4.0 µB on Mn, against 3.9 µB on Mn at the bare face; inside the slab they have 3.9 to 4.0 µB on Mn", "CuMnAs's cells are counted as magnetic ones, and its slab's moments needn't cancel", "with spins started as in the bulk, the joined cell has 0.0 µB, and its parts 0.7"], "moments_of_the_structures_atoms_bohr_magnetons": [0.0, 0.0, 0.0, 0.0, 0.0, 0.0, 0.0, 0.0, 0.0, 0.0, 0.0, 0.0, -0.0, 0.0, -0.0, 0.0, -0.0, -0.0, 0.0, 0.0, -0.0, -0.0, -0.01, -0.01, 0.0, 0.0, 0.0, 0.0, 0.0, 0.0, 0.0, 0.0, 0.0, 0.0, 0.0, 0.0, 0.0, 0.0, 0.0, 0.0, 0.0, 0.0, 0.0, 0.0, 0.01, 0.0, 0.01, 0.01, -0.08, 3.99, -3.89, 0.03, 0.0, 0.02, 0.01, 3.94, -3.93, -0.01, -0.02, -0.02, -0.08, 3.99, -3.89, 0.03, -0.0, 0.02, 0.01, 3.97, -3.97, 0.01, -0.01, 0.01, -0.08, 3.99, -3.89, 0.03, -0.0, 0.02, 0.01, 3.91, -3.87, -0.01, -0.04, -0.01], "structure": {"cell_A": [[3.912, 0.0, 0.0], [0.0, 11.122, 0.0], [0.0, 0.0, 48.0]], "symbols": "Ga As Ga P Ga As Ga P Ga As Ga P Ga As Ga P Ga As Ga P Ga As Ga P Ga As Ga P Ga As Ga P Ga As Ga P Ga As Ga P Ga As Ga P Ga As Ga P As Mn Mn As Cu Cu As Mn Mn As Cu Cu As Mn Mn As Cu Cu As Mn Mn As Cu Cu As Mn Mn As Cu Cu As Mn Mn As Cu Cu", "substrate_atoms": 48, "positions_from_the_learned_potential_A": [[1.96, 4.55, 7.47], [0.0, 0.17, 6.73], [0.01, 1.43, 8.85], [1.96, 2.78, 9.0], [1.96, 4.15, 10.95], [0.0, 0.04, 10.89], [0.0, 1.44, 12.88], [1.96, 2.78, 12.88], [1.96, 4.12, 14.84], [0.0, 0.0, 14.84], [0.0, 1.44, 16.79], [1.96, 2.78, 16.79], [1.96, 4.12, 18.75], [0.0, 0.0, 18.75], [0.0, 1.44, 20.7], [1.96, 2.78, 20.7], [1.96, 4.12, 22.66], [0.0, 0.0, 22.66], [3.91, 1.46, 24.6], [1.96, 2.79, 24.62], [2.05, 4.12, 26.6], [3.81, 11.1, 26.52], [0.07, 1.31, 28.47], [1.9, 2.83, 28.58], [1.96, 10.11, 7.47], [0.0, 5.73, 6.73], [0.01, 7.0, 8.85], [1.96, 8.34, 9.0], [1.96, 9.71, 10.95], [0.0, 5.6, 10.89], [0.0, 7.0, 12.88], [1.96, 8.34, 12.88], [1.96, 9.68, 14.84], [0.0, 5.56, 14.84], [0.0, 7.0, 16.79], [1.96, 8.34, 16.79], [1.96, 9.68, 18.75], [0.0, 5.56, 18.75], [0.0, 7.0, 20.7], [1.96, 8.34, 20.7], [1.96, 9.68, 22.66], [0.0, 5.56, 22.66], [3.91, 7.0, 24.61], [1.95, 8.33, 24.61], [1.84, 9.68, 26.56], [0.09, 5.54, 26.56], [3.85, 6.95, 28.48], [2.04, 8.44, 28.55], [3.0, 0.17, 41.27], [1.04, 9.44, 40.8], [3.0, 0.17, 38.81], [1.04, 9.44, 38.34], [3.0, 9.44, 36.7], [1.04, 0.17, 36.7], [3.0, 0.17, 35.06], [1.04, 9.44, 34.59], [3.0, 0.17, 32.6], [1.04, 9.44, 32.13], [3.0, 9.44, 30.49], [1.04, 0.17, 30.49], [3.0, 7.59, 41.27], [1.04, 5.74, 40.8], [3.0, 7.59, 38.81], [1.04, 5.74, 38.34], [3.0, 5.74, 36.7], [1.04, 7.59, 36.7], [3.0, 7.59, 35.06], [1.04, 5.74, 34.59], [3.0, 7.59, 32.6], [1.04, 5.74, 32.13], [3.0, 5.74, 30.49], [1.04, 7.59, 30.49], [3.0, 3.88, 41.27], [1.04, 2.03, 40.8], [3.0, 3.88, 38.81], [1.04, 2.03, 38.34], [3.0, 2.03, 36.7], [1.04, 3.88, 36.7], [3.0, 3.88, 35.06], [1.04, 2.03, 34.59], [3.0, 3.88, 32.6], [1.04, 2.03, 32.13], [3.0, 2.03, 30.49], [1.04, 3.88, 30.49]], "relaxed_positions_A": [[1.96, 4.55, 7.47], [0.0, 0.17, 6.73], [0.01, 1.43, 8.85], [1.96, 2.78, 9.0], [1.96, 4.15, 10.95], [0.0, 0.04, 10.89], [0.0, 1.44, 12.88], [1.96, 2.78, 12.88], [1.96, 4.12, 14.84], [0.0, 0.0, 14.84], [0.0, 1.44, 16.79], [1.96, 2.78, 16.79], [1.96, 4.12, 18.75], [0.0, 0.0, 18.75], [0.0, 1.44, 20.7], [1.96, 2.78, 20.7], [1.96, 4.12, 22.66], [0.0, 0.0, 22.66], [3.91, 1.46, 24.61], [1.96, 2.79, 24.62], [2.06, 4.13, 26.58], [3.81, 11.12, 26.54], [0.04, 1.36, 28.51], [1.94, 2.8, 28.54], [1.96, 10.11, 7.47], [0.0, 5.73, 6.73], [0.01, 7.0, 8.85], [1.96, 8.34, 9.0], [1.96, 9.71, 10.95], [0.0, 5.6, 10.89], [0.0, 7.0, 12.88], [1.96, 8.34, 12.88], [1.96, 9.68, 14.84], [0.0, 5.56, 14.84], [0.0, 7.0, 16.79], [1.96, 8.34, 16.79], [1.96, 9.68, 18.75], [0.0, 5.56, 18.75], [0.0, 7.0, 20.7], [1.96, 8.34, 20.7], [1.96, 9.68, 22.66], [0.0, 5.56, 22.66], [3.91, 6.99, 24.63], [1.95, 8.33, 24.61], [1.84, 9.69, 26.54], [0.1, 5.56, 26.6], [3.85, 7.01, 28.54], [2.02, 8.45, 28.53], [3.01, 0.16, 41.28], [1.05, 9.43, 40.81], [3.01, 0.16, 38.82], [1.05, 9.43, 38.35], [3.01, 9.43, 36.71], [1.05, 0.16, 36.71], [2.97, 0.16, 35.07], [1.02, 9.43, 34.57], [2.82, 0.1, 32.59], [0.89, 9.43, 32.07], [2.72, 9.69, 30.35], [0.72, 0.16, 30.56], [3.01, 7.57, 41.28], [1.05, 5.72, 40.81], [3.01, 7.57, 38.82], [1.05, 5.72, 38.35], [3.01, 5.72, 36.71], [1.05, 7.57, 36.71], [3.01, 7.57, 35.05], [1.09, 5.72, 34.59], [3.01, 7.64, 32.55], [1.27, 5.65, 32.09], [3.26, 5.76, 30.59], [1.22, 7.5, 30.54], [3.01, 3.87, 41.28], [1.05, 2.01, 40.81], [3.01, 3.87, 38.82], [1.05, 2.01, 38.35], [3.01, 2.01, 36.71], [1.05, 3.87, 36.71], [3.03, 3.87, 35.06], [1.04, 2.01, 34.61], [3.13, 3.85, 32.59], [0.98, 2.05, 32.14], [2.84, 1.84, 30.61], [1.43, 3.97, 30.4]], "largest_force_eV_per_A": 0.065}, "run_times": ["structure search with the learned potential PET-MAD and D3 (84 atoms): 194 s on 16 vCPUs (AMD EPYC).", "r²SCAN+rVV10 potentials and edges of a bulk crystal in our DFT code (4 atoms): 7 s on 16 vCPUs (Intel Xeon).", "HSE06 band edges of a bulk crystal in our DFT code (4 atoms): 6 s on 16 vCPUs (AMD EPYC).", "r²SCAN+rVV10 relaxation of a slab in our DFT code, 7 runs (36 to 84 atoms): 29 to 1,174 s each on 16 vCPUs (AMD EPYC).", "r²SCAN+rVV10 single point of a slab in our DFT code, 3 runs (84 atoms): 255 to 287 s each on 60 vCPUs (AMD EPYC).", "r²SCAN+rVV10 single point of a slab in our DFT code, 4 runs (36 to 48 atoms): 62 to 73 s each on 16 vCPUs (AMD EPYC, Intel Xeon)."]}